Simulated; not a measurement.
{"property": "how strain changes a point defect's energies", "host": "α-quartz", "formula": "SiO2", "defect": "C on a site of Si paired with a vacancy of Si", "symbol": "C_Si–v_Si", "method": "Plane-wave PAW DFT, in a supercell of 144 sites with one k-point away from Γ, Gaussian smearing of 0.01 eV and no symmetry, at 0 K and without vibrations, dispersion or spin–orbit coupling. Each charge starts from its own lowest site, structure and spin, which a search of many sites, rebonded shapes and random moves had found in r²SCAN and HSE06, without strain and with an older build. HSE06 relaxed the atoms to 0.005 eV/Å without strain, and to 0.01 at each strain of the series. DD-r²SCAN and r²SCAN each moved the atoms again, without strain. Each method has its own lattice and elastic constants, and its cutoff's middle is 510 eV in HSE06, 570 eV in DD-r²SCAN and 570 eV in r²SCAN. DD-r²SCAN is a dielectric-dependent global hybrid on r²SCAN, whose 41.7% of exact exchange is the inverse of r²SCAN's optical permittivity. G₀W₀ gives only the slope of the host's gap, on r²SCAN's orbitals and lattice and among 4×4×2 k-points, and warned that its gap or screening isn't converged. Each relaxed cell was searched for lower electronic states. A strained one starts from the unstrained structure and magnetic order, so another form may come lower under strain. Dipoles come from the stress less the perfect supercell's, averaged over the defect's own symmetry.", "known_error": "Against measurements, and as a share of their mean size, HSE06 missed the volumes of 12 dopants in Si, Ge, GaAs and diamond by 20% on average, the pressure shifts of 16 levels in Si, Ge, GaAs and InP by 19%, and the traceless dipoles of 6 defects in Si and diamond by 26%, with every clear sign right. Most of those levels' shifts are largely the band's own. No other host was checked, and so no oxide or nitride.", "definitions": "Strain and stress are positive in tension. The conventional cell's a lies along x and its b in the plane of x and y, and tensors are listed as xx, yy, zz, yz, xz and xy. The elastic dipole is minus the formation energy's slope in the strain, with the atoms' chemical potentials fixed. The relaxation volume is that energy's slope in the pressure, where 1 Å³ is 6.24 meV/GPa. It's the crystal's change of volume at a fixed number of sites. An atom's listed neighbours are only its nearest, and may leave out bonds that are over about a tenth longer. So these volumes and the series leave out the new site that a vacancy's atom may take elsewhere, which its formation volume and enthalpy would include. Under biaxial strain the crystal is a film on the named plane with a free face, and under uniaxial stress a bar along the named direction with free sides, both by linear elasticity. Slopes are for the printed orientation under each equivalent plane or direction. The series takes at each sign the one that lowers the energy most, as if the defect could turn. The values hold only for the printed form and its copies under the host's symmetry. Any form on an unlike site or along an unlike bond wasn't strained, though it can lie close in energy and have slopes of the other sign.", "notes": ["In this host relaxation volumes, and the slopes that follow from them, can depend on the supercell's size. In r²SCAN a larger supercell changed 5 of 14 tested states' relaxation volumes in this host by 12 to 26%.", "At the charge 0: In the search its energy depended noticeably on the supercell's size.", "By the search it can also take the charge -4, -3, -2 and -1, at which it wasn't strained.", "In HSE06 even the far atoms around the charge 0 moved by a mean 0.18 Å, so its dipole probably depends on the supercell.", "The series has no value for the charge 0 at a biaxial strain of +1% and a biaxial strain of +2%, since the whole supercell distorted, so the strained host may not be stable around it."], "host_crystal": {"space_group": "P3_221", "a_b_c_Å": {"HSE06": [4.982, 4.982, 5.467], "DD-r²SCAN": [4.904, 4.904, 5.392], "r²SCAN": [4.919, 4.919, 5.416]}, "volume_per_atom_Å3": {"HSE06": 13.06, "DD-r²SCAN": 12.48, "r²SCAN": 12.61}, "bulk_modulus_GPa": {"HSE06": 32, "DD-r²SCAN": 36, "r²SCAN": 38}, "elastic_constants_in_HSE06_GPa": {"C11": 87, "C12": -3, "C13": 7, "C14": 20, "C24": -20, "C33": 94, "C44": 55, "C56": 20, "C66": 45}, "band_gap_eV": {"HSE06": 7.7, "DD-r²SCAN": 10.63, "r²SCAN": 6.61}, "gap_under_pressure_meV_per_GPa": {"HSE06": 105.0, "DD-r²SCAN": 129.0, "r²SCAN": 93.1, "G₀W₀": 77.2}}, "states": [{"charge": 0, "net_spin_μB": 0, "structure_in_HSE06": {"point_group_within_0.1_Å": "1", "in_words": "One C has 4 O at 1.35 to 1.46 Å, and lies 0.38 Å from a site of Si, which in the perfect crystal has 4 neighbours at a mean 1.61 Å. One O lies between the sites, with 2 O at 1.40 to 1.44 Å. One O lies between the sites, with 1 O at 1.44 Å and 1 Si at 1.68 Å. A site of O, which in the perfect crystal has 2 neighbours at a mean 1.61 Å, is empty, with 1 Si at 1.90 Å from its middle. A site of O, which in the perfect crystal has 2 neighbours at a mean 1.61 Å, is empty, with 1 Si at 1.60 Å from its middle. A site of O, which in the perfect crystal has 2 neighbours at a mean 1.61 Å, is empty, with 1 Si at 1.16 Å and 1 Si at 2.28 Å from its middle. In all, the count of empty sites is 5, and that of guests and atoms off their own sites 5. The host's other largest moves are O by 0.70 Å, Si by 0.67 Å, O by 0.67 Å and Si by 0.66 Å.", "nearest_atoms_Å": ["O 2.21 0.37 1.73", "O -1.40 0.76 -0.02", "O -1.53 0.42 -1.41", "C -2.96 -0.29 1.40", "O 1.14 -1.26 -0.62", "Si 3.06 1.34 2.78", "O -3.88 0.09 0.48", "Si 2.03 -1.02 0.80", "O -3.12 -1.56 1.90", "O -2.93 0.64 2.41", "O -1.67 -0.39 0.72", "Si 1.18 -2.38 -1.91", "Si -2.01 1.63 -2.47", "O -0.06 -3.15 -2.76", "O -0.81 -5.74 -3.08"]}, "Bader_charges_and_volumes_in_HSE06": "C +2.26 e and 2.3 Å³; O -0.04 e and 11.7 Å³; O -0.85 e and 16.4 Å³; the perfect host's O -1.68 e and 18.2 Å³; the perfect host's Si +3.35 e and 2.7 Å³", "elastic_dipole_eV": {"HSE06": [2.7, -9.0, -23.2, -4.6, -11.5, -16.5], "DD-r²SCAN": [1.6, -4.9, -21.4, -4.2, -12.5, -15.2], "r²SCAN": [0.8, -2.8, -18.9, -4.7, -11.9, -13.5]}, "relaxation_volume_Å3": {"HSE06": -44.7, "DD-r²SCAN": -32.3, "r²SCAN": -24.8}, "slopes_of_the_formation_energy": {"meV_per_%_of_biaxial_strain": {"(0 0 1)": {"HSE06": 29, "DD-r²SCAN": -2, "r²SCAN": -24}}, "meV_per_%_of_strain_under_uniaxial_stress": {"[1 0 0]": {"HSE06": -64, "DD-r²SCAN": -55, "r²SCAN": -47}, "[1 1 0]": {"HSE06": 165, "DD-r²SCAN": 133, "r²SCAN": 108}, "[0 1 0]": {"HSE06": -59, "DD-r²SCAN": -80, "r²SCAN": -91}}}}], "agreement_of_the_methods": "Each of the defect's volumes and slopes has 3 methods. Of the 5 that aren't close to zero, they differ on the sign of 1 (the biaxial slope for the charge 0 on (0 0 1)), and their range is a median 35% of the largest size.", "series_in_HSE06": {"hydrostatic_pressure": {"volume_change_%": [-1.5, 0.0, 1.5], "pressure_GPa": [0.52, 0.0, -0.45], "band_gap_eV": [7.754, 7.702, 7.649], "charge_0": {"change_in_formation_energy_meV": [-129, 0, 141], "mean_distance_from_C_to_its_4_nearest_O_Å": [1.39, 1.39, 1.39]}}, "biaxial_strain_on_(0 0 1)": {"strain_%": [-2.0, -1.0, 0.0, 1.0, 2.0], "stress_GPa": [-1.82, -0.88, 0.0, 0.78, 1.53], "volume_change_per_unit_strain": 1.85, "band_gap_eV": [7.834, 7.768, 7.702, 7.633, 7.55], "charge_0": {"change_in_formation_energy_meV": [-52, -27, 0, null, null], "mean_distance_from_C_to_its_4_nearest_O_Å": [1.39, 1.39, 1.39, null, null]}}, "uniaxial_stress_along_[1 0 0]_unless_another_is_named": {"strain_%": [-1.0, 0.0, 1.0], "stress_GPa": [-0.8, 0.0, 0.8], "volume_change_per_unit_strain": 0.89, "band_gap_eV": [7.733, 7.702, 7.657], "charge_0": {"direction": ["[1 1 0]", null, "[1 0 0]"], "change_in_formation_energy_meV": [-149, 0, -75], "mean_distance_from_C_to_its_4_nearest_O_Å": [1.39, 1.39, 1.389]}}}, "run_times": ["HSE06 relaxation and search for lower states of the perfect supercell, in the DFT code (144 atoms): 24 s on one H200.", "HSE06 relaxation and search for lower states, in the DFT code (143 atoms): 25 s on one H100.", "HSE06 relaxations and searches for lower states under strain of the perfect supercell, in the DFT code, 2 runs (144 atoms): 36 to 37 s each on one H100.", "HSE06 relaxations and searches for lower states under strain of the perfect supercell, in the DFT code, 2 runs (144 atoms): 39 to 68 s each on one H200.", "HSE06 relaxations and searches for lower states under strain, in the DFT code (143 atoms): 151 s on one H100.", "DD-r²SCAN relaxation and search for lower states of the perfect supercell, in the DFT code (144 atoms): 47 s on one H200.", "DD-r²SCAN relaxation and search for lower states, in the DFT code (143 atoms): 41 s on one H100.", "r²SCAN relaxation and search for lower states of the perfect supercell, in the DFT code (144 atoms): 97 s on 8 vCPUs (AMD EPYC).", "r²SCAN relaxation and search for lower states, in the DFT code (143 atoms): 181 s on 8 vCPUs (AMD EPYC 9755)."]}